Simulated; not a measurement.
{"formula": "Cm4SiS3", "space_group": "I4/mmm", "property": "Bader charges", "method": {"name": "r²SCAN, with Bader's analysis of the density", "program": "our DFT code", "known_error": "In our tests on over 100 crystals, our DFT code's and VASP's mean charges of an element differed by 0.01 e in the median, and by about 0.3 e at most, in perchlorates, where our DFT code's match a calculation with all the electrons."}, "notes": ["Sites are numbered by element in the order of the structure's list, and are given only where an element's atoms differ by 0.05 e or more.", "A Bader charge is not an oxidation state: in a salt it's usually smaller, and in an alloy it also counts how the atoms share the space.", "Our own script averages the atoms' charges, and gives any maximum of the density on a bond between two like atoms of a non-metal or metalloid to those atoms.", "Electrons between the atoms, as in an electride, count as an atom's unless the density has a maximum there.", "The values leave out spin–orbit coupling.", "The remaining notes are on the crystal's structure and ground state.", "Nearly all the compounds of Cm from which the hull is built are copies of like elements' compounds, so a missing competing phase is likelier than usual.", "r²SCAN can choose the wrong magnetic order in a metal."], "caution": "The crystal's structure or ground state is in some doubt; see the notes after the results.", "structure": {"cell": {"a": 5.717, "c": 11.474}, "sites": [["Cm", "4c", 0, 0.5, 0], ["Cm", "4e", 0, 0, 0.2486], ["Si", "2a", 0, 0, 0], ["S", "2b", 0, 0, 0.5], ["S", "4d", 0, 0.5, 0.25]], "relaxed_in": "r²SCAN", "starting_structure": "a guess, made by putting other elements into another crystal's structure, with its cell estimated from like compounds, by learned potentials and a fit to DFT's volumes"}, "values": {"mean_charges_e": {"Cm": 1.51, "Si": -1.69, "S": -1.45}, "charges_of_unlike_sites_e": {"Cm1": 1.48, "Cm2": 1.54}, "mean_basin_volumes_Å3": {"Cm": 20.7, "Si": 28.8, "S": 25.4}}, "ground_state": {"method": "r²SCAN", "program": "our DFT code", "energy_above_hull_meV_per_atom": 0, "magnetic_order": "antiferromagnetic"}, "notes_on_the_results": {"notes": ["The remaining notes are on the crystal's structure and ground state.", "In its magnetic order, a distortion strains the crystal by up to 0.6%, which is averaged out in the structure that is given."]}, "run_times": {"this_property": ["Our DFT code, r²SCAN single point with Bader charges (16 atoms, 216 k-points, spin-polarised): 79 s on 16 vCPUs (Intel Xeon)."]}}